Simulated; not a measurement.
{"material": "I-42d ZnGeAs₂(110) on I-42d ZnGeP₂(110)", "family": "junctions of semiconductors and insulators", "design": {"substrate": "ZnGeP2", "film": "ZnGeAs2", "fit": 1}, "method": "One abrupt interface between two stoichiometric slabs in vacuum, at 0 K, with the film strained to the substrate. Indices are on the axes of each space group's standard setting. Each crystal was relaxed beforehand in r²SCAN+rVV10 in VASP. The learned potential PET-MAD ranked its faces and endings, and with D3 chose the arrangement, and but for magnetic metals and some other magnets set the film's thinning and inner displacements and each slab's far face, which DFT holds as they are. r²SCAN+rVV10 in our DFT code (PAW, 480 eV, dipole correction) relaxed up to 6 Å on each side of the interface, and the same atoms of each slab alone, for up to three pairs of endings. The values are those of the pair with the highest work of separation less the cost of its two cuts, which is the potential's less what the bare slabs gain in DFT. Band edges are those of the unstrained bulk crystals in HSE06, plus any spin–orbit shift from r²SCAN in VASP, lined up by the atoms' potentials in each slab's middle, and followed to the interface along any field there.", "check_against_measurements": {"summary": "The valence offsets were compared with published measurements on 103 pairs, whatever face was measured, and the conduction offsets on 40, many of them derived from measured gaps. They were 0.91 and 0.93 eV off (root mean square). Half of the valence offsets were within 0.38 eV, but 19 missed by over 1 eV, and the worst by 3.9 eV. Sorted afterwards, those with a face that is said to be made neutral by a partly filled plane, or with a warning of a field, did no better than predicting no change, and those with a gap of over 6 eV were about 1.2 eV off. The work and the dipole are unchecked. About a fifth of the library was added after this comparison: most of its magnets, ordered alloys and semimetals, every crystal of over 24 atoms, and those with Pr, Nd or a noble gas.", "properties": {"valence offset": {"bar": "missed, with a mean error in a change of 0.92 eV, against a bar of 0.35 and 1.76 for predicting no change", "least_change_taken_as_resolved": "0.95 eV"}, "conduction offset": {"bar": "missed, with a mean error in a change of 0.70 eV, against a bar of 0.35 and 1.42 for predicting no change", "least_change_taken_as_resolved": "0.95 eV"}}}, "known_limit": "Our DFT code often warns that a k-mesh, which is shifted off Γ, lacks the crystal's symmetry. For 107 bulk crystals with that warning, the HSE06 gaps were within 0.1 eV of VASP's. Its effect on the slabs is untested.", "warnings": ["Nothing tests how far the two crystals would react in time, or whether this interface could be grown. Other faces, endings or oxygen contents can give very different values."], "substrate": {"formula": "ZnGeP2", "space_group": "I-42d", "lattice_lengths_A": [5.432, 5.432, 10.681], "face": "(110)", "cells_in_the_ending": 1, "outer_planes_before_relaxing": "ZnGeP₂, ZnGeP₂ at 1.9 Å", "on_the_relaxed_bare_face": "each element's outermost atom lies at a depth of 0.0 Å for P, 0.7 Å for Zn and 0.8 Å for Ge", "hse06_gap_eV": 1.87, "r2scan_rvv10_gap_without_spin_orbit_coupling_eV": 1.39, "spin_orbit_coupling_included": true, "bare_ionisation_energy_eV": 5.7, "bare_electron_affinity_eV": 3.83}, "film": {"formula": "ZnGeAs2", "space_group": "I-42d", "lattice_lengths_A": [5.655, 5.655, 11.166], "face": "(110)", "cells_in_the_ending": 1, "outer_planes_before_relaxing": "ZnGeAs₂, ZnGeAs₂ at 2.0 Å", "on_the_relaxed_bare_face": "each element's outermost atom lies at a depth of 0.0 Å for As, 0.9 Å for Ge and 0.9 Å for Zn", "note": "The lattice lengths are the unstrained crystal's, and the bare levels the strained film's.", "hse06_gap_eV": 1.02, "r2scan_rvv10_gap_without_spin_orbit_coupling_eV": 0.65, "spin_orbit_coupling_included": true, "bare_ionisation_energy_eV": 5.04, "bare_electron_affinity_eV": 4.02}, "fit": "1 cell of ZnGeAs₂(110) on 1 of ZnGeP₂(110), with [1-11] along [1-11], in 41.0 Å² and 96 atoms; the film is strained by −3.9% and −4.3% in the plane and +2.9% along its normal", "values": {"valence_offset_eV": 0.51, "conduction_offset_eV": -0.34, "work_of_separation_J_per_m2": 1.87, "shortest_distance_across_A": 2.32, "interface_dipole_eV": -0.14, "alignment": "straddling (type I), with the lower conduction edge in ZnGeAs₂ and the higher valence edge in ZnGeAs₂"}, "standard_errors": {}, "definitions": {"valence_offset_eV": "The film's valence edge less the substrate's.", "conduction_offset_eV": "The film's conduction edge less the substrate's.", "work_of_separation_J_per_m2": "The energy to part the interface into two relaxed slabs, with the film still strained.", "shortest_distance_across_A": "The shortest distance between an atom of the substrate and one of the film.", "interface_dipole_eV": "How far joining raises the film's levels against the substrate's, from where a common vacuum level puts them."}, "search": ["the learned potential PET-MAD, with D3's dispersion, relaxed 32 placings, and has a work of separation of 1.89 J/m² for this one", "ZnGeP₂ ends, before relaxing and in one cell of its face, in ZnGeP₂, ZnGeP₂ at 1.9 Å", "ZnGeAs₂ ends, before relaxing and in one cell of its face, in ZnGeAs₂, ZnGeAs₂ at 2.0 Å"], "other_endings": [], "bonding": "shortest distance across 2.32 Å (Ge–P, the film's atom first); contacts within 1.17 times their covalent radii and 0.7 Å of both atoms' shortest: Ge–P 2.4 per nm² at 2.32 Å, Zn–P 2.4 per nm² at 2.33 Å, As–Ge 2.4 per nm² at 2.41 Å, As–Zn 2.4 per nm² at 2.43 Å", "structure": {"cell_A": [[6.579, 0.0, 0.0], [-2.093, 6.237, 0.0], [0.0, 0.0, 60.48]], "symbols": "P Zn Ge P P Zn Ge P P Zn Ge P P Zn Ge P P Zn Ge P P Zn Ge P P Zn Ge P P Zn Ge P P Zn Ge P P Zn Ge P P Zn Ge P P Zn Ge P As Zn Ge As As Zn Ge As As Zn Ge As As Zn Ge As As Zn Ge As As Zn Ge As As Zn Ge As As Zn Ge As As Zn Ge As As Zn Ge As As Zn Ge As As Zn Ge As", "substrate_atoms": 48, "positions_from_the_learned_potential_A": [[3.18, 2.4, 7.01], [5.2, 3.27, 7.71], [3.02, 0.32, 7.73], [-1.11, 5.59, 7.24], [2.27, 5.44, 9.23], [2.29, 3.08, 9.14], [6.55, 0.01, 9.23], [0.05, 2.34, 9.29], [-1.04, 5.46, 11.17], [1.18, 6.23, 11.2], [-1.04, 3.13, 11.19], [3.33, 2.36, 11.18], [0.05, 2.35, 13.09], [0.0, 0.0, 13.1], [2.24, 3.12, 13.1], [2.27, 5.44, 13.12], [3.32, 2.33, 15.01], [-1.05, 3.12, 15.02], [3.29, 0.0, 15.02], [-1.0, 5.47, 15.04], [2.29, 5.47, 16.93], [2.24, 3.12, 16.94], [0.0, 0.0, 16.94], [0.03, 2.33, 16.96], [-1.02, 5.44, 18.85], [3.29, 0.0, 18.86], [-1.05, 3.12, 18.86], [3.34, 2.35, 18.88], [0.05, 2.35, 20.77], [0.0, 0.0, 20.78], [2.24, 3.12, 20.78], [2.27, 5.44, 20.8], [3.32, 2.33, 22.69], [5.53, 3.12, 22.7], [3.29, 0.0, 22.7], [-1.0, 5.47, 22.72], [2.29, 5.47, 24.61], [2.24, 3.12, 24.62], [4.48, 6.24, 24.62], [0.03, 2.32, 24.64], [-1.02, 5.44, 26.52], [3.28, 0.01, 26.54], [5.53, 3.12, 26.54], [3.34, 2.35, 26.55], [0.06, 2.35, 28.43], [6.55, 0.01, 28.42], [2.24, 3.12, 28.44], [2.26, 5.44, 28.48], [2.12, 5.56, 53.47], [6.26, 0.14, 52.6], [1.97, 3.43, 52.62], [-0.15, 2.49, 53.19], [3.25, 2.28, 50.96], [1.32, 6.11, 51.18], [5.51, 3.06, 51.02], [-0.99, 5.44, 50.93], [0.0, 2.35, 48.94], [2.27, 3.07, 48.9], [-2.05, 6.21, 48.91], [2.27, 5.46, 48.96], [-1.02, 5.44, 46.88], [-1.0, 3.07, 46.87], [1.24, 6.19, 46.87], [3.33, 2.33, 46.87], [2.27, 5.45, 44.82], [-2.05, 6.18, 44.81], [2.28, 3.07, 44.82], [0.03, 2.32, 44.81], [3.32, 2.33, 42.77], [1.25, 6.19, 42.76], [-1.01, 3.07, 42.76], [-1.01, 5.45, 42.75], [0.03, 2.33, 40.71], [2.29, 3.07, 40.7], [-2.05, 6.19, 40.7], [2.27, 5.44, 40.69], [-1.02, 5.44, 38.65], [-1.0, 3.07, 38.64], [1.24, 6.19, 38.64], [3.33, 2.33, 38.64], [2.27, 5.45, 36.59], [-2.05, 6.18, 36.58], [2.28, 3.07, 36.59], [0.03, 2.32, 36.58], [3.33, 2.31, 34.55], [1.25, 6.18, 34.53], [-1.0, 3.07, 34.52], [-1.01, 5.45, 34.53], [0.04, 2.33, 32.48], [2.3, 3.06, 32.49], [-2.05, 6.19, 32.49], [2.27, 5.43, 32.48], [-1.03, 5.44, 30.44], [-0.97, 3.06, 30.39], [1.23, 6.18, 30.42], [3.34, 2.33, 30.45]], "relaxed_positions_A": [[3.18, 2.4, 7.01], [5.2, 3.27, 7.71], [3.02, 0.32, 7.73], [-1.11, 5.59, 7.24], [2.27, 5.44, 9.23], [2.29, 3.08, 9.14], [6.55, 0.01, 9.23], [0.05, 2.34, 9.29], [-1.04, 5.46, 11.17], [1.18, 6.23, 11.2], [-1.04, 3.13, 11.19], [3.33, 2.36, 11.18], [0.05, 2.35, 13.09], [0.0, 0.0, 13.1], [2.24, 3.12, 13.1], [2.27, 5.44, 13.12], [3.32, 2.33, 15.01], [-1.05, 3.12, 15.02], [3.29, 0.0, 15.02], [-1.0, 5.47, 15.04], [2.29, 5.47, 16.93], [2.24, 3.12, 16.94], [0.0, 0.0, 16.94], [0.03, 2.33, 16.96], [-1.02, 5.44, 18.85], [3.29, 0.0, 18.86], [-1.05, 3.12, 18.86], [3.34, 2.35, 18.88], [0.05, 2.35, 20.77], [0.0, 0.0, 20.78], [2.24, 3.12, 20.78], [2.27, 5.44, 20.8], [3.32, 2.33, 22.69], [5.53, 3.12, 22.7], [3.29, 0.0, 22.7], [-1.0, 5.47, 22.72], [2.29, 5.47, 24.61], [2.24, 3.12, 24.62], [4.48, 6.24, 24.62], [0.03, 2.33, 24.64], [-1.02, 5.45, 26.52], [3.28, 0.0, 26.55], [5.53, 3.12, 26.54], [3.34, 2.35, 26.55], [0.06, 2.34, 28.43], [6.55, 0.01, 28.42], [2.24, 3.12, 28.45], [2.26, 5.44, 28.48], [2.12, 5.56, 53.49], [6.27, 0.14, 52.62], [1.97, 3.43, 52.63], [-0.15, 2.49, 53.21], [3.25, 2.28, 50.98], [1.32, 6.11, 51.19], [5.51, 3.06, 51.03], [-0.99, 5.44, 50.95], [0.0, 2.35, 48.95], [2.27, 3.07, 48.91], [-2.05, 6.21, 48.93], [2.27, 5.46, 48.98], [-1.02, 5.45, 46.9], [-1.0, 3.07, 46.89], [1.24, 6.19, 46.89], [3.33, 2.33, 46.88], [2.27, 5.45, 44.84], [-2.05, 6.19, 44.83], [2.28, 3.07, 44.83], [0.03, 2.32, 44.82], [3.32, 2.33, 42.78], [1.25, 6.19, 42.77], [-1.01, 3.07, 42.77], [-1.01, 5.45, 42.77], [0.03, 2.33, 40.72], [2.29, 3.07, 40.71], [-2.05, 6.19, 40.72], [2.27, 5.44, 40.71], [-1.02, 5.45, 38.67], [-1.0, 3.07, 38.66], [1.24, 6.19, 38.66], [3.33, 2.33, 38.65], [2.27, 5.45, 36.61], [-2.05, 6.19, 36.6], [2.28, 3.07, 36.6], [0.03, 2.32, 36.59], [3.32, 2.32, 34.56], [1.25, 6.18, 34.54], [-1.0, 3.07, 34.54], [-1.01, 5.45, 34.54], [0.03, 2.33, 32.49], [2.3, 3.06, 32.51], [-2.05, 6.19, 32.5], [2.27, 5.44, 32.48], [-1.03, 5.45, 30.44], [-0.96, 3.06, 30.4], [1.24, 6.19, 30.43], [3.34, 2.34, 30.45]], "largest_force_eV_per_A": 0.011}, "run_times": ["structure search with the learned potential PET-MAD and D3 (96 atoms): 181 s on 16 vCPUs (Intel Xeon).", "r²SCAN+rVV10 potentials and edges of a bulk crystal in our DFT code, 2 runs (8 atoms): 5 to 7 s each on 16 vCPUs (AMD EPYC, Intel Xeon).", "HSE06 band edges of a bulk crystal in our DFT code, 2 runs (8 atoms): 21 to 28 s each on 16 vCPUs (AMD EPYC, Intel Xeon).", "r²SCAN+rVV10 relaxation of a slab in our DFT code, 3 runs (48 to 96 atoms): 98 to 464 s each on 16 vCPUs (Intel Xeon).", "r²SCAN+rVV10 single point of a slab in our DFT code, 3 runs (48 to 96 atoms): 29 to 139 s each on 16 vCPUs (AMD EPYC, Intel Xeon)."]}